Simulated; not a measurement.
{"material": "Pm-3m FeCo(110) on Pnma YScO₃(001)", "family": "metals on semiconductors and insulators", "design": {"substrate": "YScO3", "film": "FeCo", "fit": 1}, "method": "One abrupt interface between two stoichiometric slabs in vacuum, at 0 K, with the film strained to the substrate. Indices are on the axes of each space group's standard setting. Each crystal was relaxed beforehand in r²SCAN+rVV10 in VASP. The learned potential PET-MAD ranked its faces and endings, and with D3 chose the arrangement, and but for magnetic metals and some other magnets set the film's thinning and inner displacements and each slab's far face, which DFT holds as they are. r²SCAN+rVV10 in our DFT code (PAW, 480 eV, dipole correction) relaxed up to 6 Å on each side of the interface, and the same atoms of each slab alone, for up to three pairs of endings. The values are those of the pair with the highest work of separation less the cost of its two cuts, which is the potential's less what the bare slabs gain in DFT. Band edges are those of the unstrained bulk crystals in HSE06, plus any spin–orbit shift from r²SCAN in VASP, lined up by the atoms' potentials in each slab's middle, and followed to the interface along any field there.", "check_against_measurements": {"summary": "The barriers were compared with published measurements on 249 pairs, whatever face was measured and with a pair's two barriers related by its measured gap, and were 0.45 eV off for electrons and 0.53 for holes (root mean square), with the largest misses on wide gaps. Their differences between two substrates under one metal beat predicting none, though for electrons only narrowly without the gaps of over 5 eV, but those between two metals on one substrate didn't: they were 0.44 eV off against 0.38, though 70% of those measured at 0.2 eV or more had the right sign. The works were compared with those of 62 pairs, mostly from liquid drops on ceramics or glass and then raised by 28% (the median by which the solid metals' calculated surface energies exceed their liquids' measured surface tensions), and were 0.76 J/m² too high on average, most of all on nitrides, SiC and diamond, and their differences were worse than predicting none (1.04 against 0.54 J/m²). The dipole is unchecked. Where two metals' barriers were calculated to differ by 0.65 eV or more, the measured difference was typically a third of that, so a ranking of metals is the calculation's, and may not hold in real contacts. The 25 electron barriers that were calculated at 0.6 eV or less, with 1.5 eV or more for holes, were 0.5 eV too low on average. About a fifth of the library was added after this comparison: most of its magnets, ordered alloys and semimetals, every crystal of over 24 atoms, and those with Pr, Nd or a noble gas. Eleven electron barriers with those metals, seven of them Cr's, were then 0.77 eV off, or 0.43 without Cr on BN, which was 2.2 eV too low. Three more were stopped unfinished.", "properties": {"electron barrier": {"bar": "missed, with an error in a change of substrate of 0.63 eV, against a bar of 0.40 and 1.31 for predicting no change", "least_change_taken_as_resolved": "0.65 eV"}, "hole barrier": {"bar": "missed, with an error in a change of substrate of 0.80 eV, against a bar of 0.40 and 1.71 for predicting no change", "least_change_taken_as_resolved": "0.8 eV"}}, "failed": {"a barrier's change between two metals on one substrate": "an error of 0.44 eV, against a bar of 0.40 and 0.38 for predicting no change", "work of separation": "an error in a change of 1.04 J/m², against a bar of 0.45 and 0.54 for predicting no change"}}, "known_limit": "Against measurements of liquid metals on crystals with a gap, this method's works of separation did worse than predicting no change. They are those of ideal, clean faces, and can be many times the measured ones, above all on diamond, SiC and nitrides.", "warnings": ["Nothing tests how far the two crystals would react in time, or whether this interface could be grown. Other faces, endings or oxygen contents can give very different values."], "substrate": {"formula": "YScO3", "space_group": "Pnma", "lattice_lengths_A": [5.715, 7.888, 5.417], "face": "(001)", "cells_in_the_ending": 1, "outer_planes_before_relaxing": "O₂, O at 0.3 Å, Y₂Sc₂ at 1.0 Å, O at 1.7 Å", "on_the_relaxed_bare_face": "each element's outermost atom lies at a depth of 0.0 Å for O, 0.7 Å for Y and 0.8 Å for Sc", "hse06_gap_eV": 6.3, "r2scan_rvv10_gap_without_spin_orbit_coupling_eV": 5.03, "spin_orbit_coupling_included": true, "bare_ionisation_energy_eV": 6.72, "bare_electron_affinity_eV": 0.42}, "film": {"formula": "FeCo", "space_group": "Pm-3m", "lattice_lengths_A": [2.828, 2.828, 2.828], "face": "(110)", "cells_in_the_ending": 1, "outer_planes_before_relaxing": "FeCo, FeCo at 2.0 Å", "on_the_relaxed_bare_face": "each element's outermost atom lies at a depth of 0.0 Å for Fe and 0.1 Å for Co", "note": "The lattice lengths are the unstrained crystal's, and the bare levels the strained film's.", "bare_work_function_eV": 5.01}, "fit": "4 cells of FeCo(110) on 1 of YScO₃(001), with [001] along [100], in 45.1 Å² and 118 atoms; the film is strained by +1.0% and −1.4% in the plane and +0.2% along its normal", "values": {"electron_barrier_eV": 3.11, "hole_barrier_eV": 3.19, "work_of_separation_J_per_m2": 1.93, "shortest_distance_across_A": 1.89, "interface_dipole_eV": 1.48}, "standard_errors": {}, "definitions": {"electron_barrier_eV": "The substrate's conduction edge less the Fermi level.", "hole_barrier_eV": "The Fermi level less the substrate's valence edge.", "work_of_separation_J_per_m2": "The energy to part the interface into two relaxed slabs, with the film still strained.", "shortest_distance_across_A": "The shortest distance between an atom of the substrate and one of the film.", "interface_dipole_eV": "How far joining raises the film's levels against the substrate's, from where a common vacuum level puts them."}, "search": ["the learned potential PET-MAD, with D3's dispersion, relaxed 32 placings, and has a work of separation of 2.15 J/m² for this one", "YScO₃ ends, before relaxing and in one cell of its face, in O₂, O at 0.3 Å, Y₂Sc₂ at 1.0 Å, O at 1.7 Å", "FeCo ends, before relaxing and in one cell of its face, in FeCo, FeCo at 2.0 Å", "the potential has no spin, and was given Cr in place of Fe and Ni in place of Co", "in the search, ferromagnetic FeCo kept its bulk's structure throughout"], "other_endings": [], "bonding": "shortest distance across 1.89 Å (Fe–O, the film's atom first); contacts within 1.17 times their covalent radii and 0.7 Å of both atoms' shortest: Fe–O 4.4 per nm² at 1.89 Å, Co–O 2.2 per nm² at 2.03 Å, Co–Y 4.4 per nm² at 2.96–3.01 Å, Fe–Sc 4.4 per nm² at 3.10 Å", "structure": {"cell_A": [[5.715, 0.0, 0.0], [0.0, 7.888, 0.0], [0.0, 0.0, 43.2]], "symbols": "O O O Y Sc Sc Y O O O O O O Y Sc Sc Y O O O O O O Y Sc Sc Y O O O O O O Y Sc Sc Y O O O O O O Y Sc Sc Y O O O O O O Y Sc Sc Y O O O O O O Y Sc Sc Y O O O Fe Co Fe Co Fe Co Fe Co Fe Co Fe Co Fe Co Fe Co Fe Co Fe Co Fe Co Fe Co Fe Co Fe Co Fe Co Fe Co Fe Co Fe Co Fe Co Fe Co Fe Co Fe Co Fe Co Fe Co", "substrate_atoms": 70, "positions_from_the_learned_potential_A": [[2.09, 3.76, 6.75], [2.09, 0.18, 6.75], [0.33, 5.92, 7.02], [3.08, 1.97, 7.49], [0.22, 7.85, 7.54], [0.22, 3.98, 7.53], [2.61, 5.92, 7.52], [5.35, 1.97, 7.79], [4.06, 4.49, 8.61], [4.07, 7.34, 8.61], [1.08, 4.36, 9.3], [1.09, 7.46, 9.3], [2.53, 1.97, 9.56], [5.36, 5.91, 10.07], [2.9, 7.87, 10.24], [2.9, 3.96, 10.24], [0.38, 1.97, 10.35], [3.2, 5.92, 10.94], [4.61, 3.38, 11.28], [4.61, 0.57, 11.28], [1.76, 3.41, 11.91], [1.76, 0.53, 11.91], [0.33, 5.92, 12.24], [3.22, 1.97, 12.84], [0.0, 0.0, 12.94], [0.0, 3.94, 12.94], [2.49, 5.92, 13.04], [5.39, 1.97, 13.64], [3.96, 4.48, 13.96], [3.96, 7.36, 13.96], [1.1, 4.48, 14.62], [1.1, 7.36, 14.62], [2.53, 1.97, 14.94], [5.35, 5.92, 15.54], [2.86, 0.0, 15.65], [2.86, 3.94, 15.65], [0.36, 1.97, 15.75], [3.18, 5.92, 16.35], [4.61, 3.41, 16.67], [4.61, 0.53, 16.67], [1.76, 3.41, 17.33], [1.76, 0.53, 17.33], [0.33, 5.92, 17.65], [3.22, 1.97, 18.25], [0.0, 0.0, 18.36], [0.0, 3.94, 18.36], [2.49, 5.92, 18.46], [5.39, 1.97, 19.06], [3.96, 4.48, 19.38], [3.96, 7.36, 19.38], [1.11, 4.49, 20.03], [1.1, 7.35, 20.03], [2.52, 1.97, 20.38], [5.35, 5.91, 20.94], [2.84, 0.01, 21.05], [2.84, 3.93, 21.05], [0.35, 1.97, 21.18], [3.19, 5.92, 21.72], [4.61, 3.44, 22.06], [4.61, 0.51, 22.06], [1.69, 3.44, 22.73], [1.68, 0.51, 22.73], [0.32, 5.92, 23.14], [3.14, 1.97, 23.74], [5.63, 0.0, 23.77], [5.63, 3.94, 23.77], [2.54, 5.91, 23.79], [5.4, 1.97, 24.4], [3.72, 4.14, 24.57], [3.72, 7.69, 24.57], [3.78, 1.97, 36.45], [5.2, 3.94, 36.45], [3.78, 3.94, 34.45], [5.2, 1.97, 34.45], [3.78, 1.97, 32.44], [5.2, 3.94, 32.44], [3.78, 3.94, 30.44], [5.2, 1.97, 30.44], [3.78, 1.97, 28.44], [5.2, 3.94, 28.44], [3.78, 3.94, 26.43], [5.2, 1.97, 26.43], [3.78, 5.92, 36.45], [5.2, 0.0, 36.45], [3.78, 0.0, 34.45], [5.2, 5.92, 34.45], [3.78, 5.92, 32.44], [5.2, 0.0, 32.44], [3.78, 0.0, 30.44], [5.2, 5.92, 30.44], [3.78, 5.92, 28.44], [5.2, 0.0, 28.44], [3.78, 0.0, 26.43], [5.2, 5.92, 26.43], [0.92, 1.97, 36.45], [2.35, 3.94, 36.45], [0.92, 3.94, 34.45], [2.35, 1.97, 34.45], [0.92, 1.97, 32.44], [2.35, 3.94, 32.44], [0.92, 3.94, 30.44], [2.35, 1.97, 30.44], [0.92, 1.97, 28.44], [2.35, 3.94, 28.44], [0.92, 3.94, 26.43], [2.35, 1.97, 26.43], [0.92, 5.92, 36.45], [2.35, 0.0, 36.45], [0.92, 0.0, 34.45], [2.35, 5.92, 34.45], [0.92, 5.92, 32.44], [2.35, 0.0, 32.44], [0.92, 0.0, 30.44], [2.35, 5.92, 30.44], [0.92, 5.92, 28.44], [2.35, 0.0, 28.44], [0.92, 0.0, 26.43], [2.35, 5.92, 26.43]], "relaxed_positions_A": [[2.09, 3.76, 6.75], [2.09, 0.18, 6.75], [0.33, 5.92, 7.02], [3.08, 1.97, 7.49], [0.22, 7.85, 7.54], [0.22, 3.98, 7.53], [2.61, 5.92, 7.52], [5.35, 1.97, 7.79], [4.06, 4.49, 8.61], [4.07, 7.34, 8.61], [1.08, 4.36, 9.3], [1.09, 7.46, 9.3], [2.53, 1.97, 9.56], [5.36, 5.91, 10.07], [2.9, 7.87, 10.24], [2.9, 3.96, 10.24], [0.38, 1.97, 10.35], [3.2, 5.92, 10.94], [4.61, 3.38, 11.28], [4.61, 0.57, 11.28], [1.76, 3.41, 11.91], [1.76, 0.53, 11.91], [0.33, 5.92, 12.24], [3.22, 1.97, 12.84], [0.0, 0.0, 12.94], [0.0, 3.94, 12.94], [2.49, 5.92, 13.04], [5.39, 1.97, 13.64], [3.96, 4.48, 13.96], [3.96, 7.36, 13.96], [1.1, 4.48, 14.62], [1.1, 7.36, 14.62], [2.53, 1.97, 14.94], [5.35, 5.92, 15.54], [2.86, 0.0, 15.65], [2.86, 3.94, 15.65], [0.36, 1.97, 15.75], [3.18, 5.92, 16.35], [4.61, 3.41, 16.67], [4.61, 0.53, 16.67], [1.76, 3.41, 17.33], [1.76, 0.53, 17.33], [0.33, 5.92, 17.65], [3.22, 1.97, 18.25], [0.0, 0.0, 18.36], [0.0, 3.94, 18.36], [2.49, 5.92, 18.46], [5.39, 1.97, 19.06], [3.96, 4.48, 19.38], [3.96, 7.36, 19.38], [1.11, 4.49, 20.02], [1.11, 7.35, 20.03], [2.54, 1.97, 20.37], [5.35, 5.92, 20.96], [2.85, 0.01, 21.06], [2.85, 3.93, 21.06], [0.36, 1.97, 21.17], [3.18, 5.92, 21.73], [4.64, 3.46, 22.03], [4.64, 0.48, 22.03], [1.68, 3.41, 22.73], [1.68, 0.53, 22.73], [0.32, 5.92, 23.17], [3.12, 1.97, 23.78], [5.62, 0.02, 23.74], [5.62, 3.92, 23.74], [2.53, 5.92, 23.81], [5.33, 1.97, 24.39], [3.72, 4.19, 24.47], [3.72, 7.65, 24.47], [3.79, 1.97, 36.55], [5.22, 3.95, 36.55], [3.79, 3.95, 34.55], [5.22, 1.97, 34.55], [3.79, 1.97, 32.54], [5.22, 3.95, 32.54], [3.79, 3.94, 30.55], [5.22, 1.97, 30.55], [3.83, 1.97, 28.48], [5.2, 3.93, 28.54], [3.7, 4.0, 26.35], [5.27, 1.97, 26.42], [3.79, 5.92, 36.55], [5.22, 0.0, 36.55], [3.79, 0.0, 34.55], [5.22, 5.92, 34.55], [3.79, 5.92, 32.54], [5.22, 0.0, 32.54], [3.79, 0.01, 30.55], [5.21, 5.92, 30.57], [3.81, 5.92, 28.54], [5.2, 0.01, 28.54], [3.7, -0.06, 26.35], [5.3, 5.92, 26.66], [0.93, 1.97, 36.55], [2.36, 3.95, 36.55], [0.93, 3.95, 34.55], [2.36, 1.97, 34.55], [0.93, 1.97, 32.54], [2.36, 3.95, 32.54], [0.93, 3.94, 30.54], [2.36, 1.97, 30.54], [0.9, 1.97, 28.53], [2.38, 3.94, 28.58], [0.99, 3.95, 26.65], [2.35, 1.97, 26.69], [0.93, 5.92, 36.55], [2.36, 0.0, 36.55], [0.93, 0.0, 34.55], [2.36, 5.92, 34.55], [0.93, 5.92, 32.54], [2.36, 0.0, 32.54], [0.93, 0.01, 30.54], [2.36, 5.92, 30.57], [0.91, 5.92, 28.6], [2.38, 0.01, 28.58], [0.99, -0.01, 26.65], [2.3, 5.92, 26.76]], "largest_force_eV_per_A": 0.06}, "run_times": ["structure search with the learned potential PET-MAD and D3 (118 atoms): 268 s on 16 vCPUs (AMD EPYC).", "r²SCAN+rVV10 potentials and edges of a bulk crystal in our DFT code (20 atoms): 13 s on 16 vCPUs (AMD EPYC).", "HSE06 band edges of a bulk crystal in our DFT code (20 atoms): 14 s on 60 vCPUs (AMD EPYC).", "r²SCAN+rVV10 relaxation of a slab in our DFT code, 3 runs (48 to 118 atoms): 39 to 1,422 s each on 16 vCPUs (AMD EPYC).", "r²SCAN+rVV10 single point of a slab in our DFT code (118 atoms): 305 s on 60 vCPUs (Intel Xeon).", "r²SCAN+rVV10 single point of a slab in our DFT code, 2 runs (48 to 70 atoms): 63 to 106 s each on 16 vCPUs (AMD EPYC)."]}